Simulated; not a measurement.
{"reaction": "Co(Me-amd)2 + HCl → Co(Me-amd)Cl + HMe-amd", "what": "Protolysis in the gas: the Cl of HCl takes the place of Me-amd on Co, and that leaves with its H.", "abbreviations": {"HMe-amd": "N,N'-dimethylacetamidine, C4H10N2", "Me-amd": "N,N'-dimethylacetamidinate, C4H9N2"}, "about": "One reaction of two uncharged molecules in the gas. The first is a precursor for atomic layer or chemical vapour deposition, a fragment of one or the product of its earlier exchanges, and the other a co-reactant, etchant, by-product or radical that it may meet. Such reactions run where doses overlap, and are only analogues of those on a surface. The reaction was listed by rule, so the same pair may react faster in another way, and its molecules may never have been made. Each is taken as a monomer, though some, such as BH3 and many of Al's, dimerise. Formulas show which atoms are joined, and no multiple bonds.", "method": {"program": "PySCF 2.15.1, in Gaussian basis sets with density fitting. Elements beyond Kr have scalar-relativistic core potentials, and lighter ones no relativity.", "search": "The learned potential OrbMol-v2 searched each molecule's shapes, conformers and spins. It sought the path from random guesses with the bonds half made, and by drawing the free molecules together, and followed each saddle down on both sides. Isomers of one complex are taken to interconvert freely.", "structures": "The lowest few forms of each molecule and the lowest path's saddles were relaxed in ωB97X-D3(BJ), in def2-TZVP with def2-SVP on C and H. So were that path's intermediates, and the reactants' complex and the deepest one where the potential binds them by over 34 kJ/mol, in one whole spin. That functional also gave the harmonic vibrations (by finite differences), the dipoles, the Mayer bond orders and the Hirshfeld charges, whose free atoms are spherical, spin-restricted Hartree–Fock ones.", "energies": "Single points on those structures in def2-TZVPD, with no counterpoise correction. ωB97M-V is the main method, and each molecule has the spin that is lowest in it. Open shells are unrestricted, and so is a singlet saddle, pair's complex or molecule with a partly filled d shell, where ωB97X-D3(BJ) finds that lower. Those states were tested for stability only in that functional, from which the others start. The d⁰ molecules of Cr, Ru and Os were tested too, unless a doubt says otherwise, but are taken as open shells only where all four functionals prefer that by 8 kJ/mol or more, since exact exchange favours it. Other singlet molecules are restricted and untested. r²SCAN has no exact exchange, and usually puts barriers too low. Spin–orbit coupling is left out, but for the levels of free O, OH and halogen atoms, which are from separate first-order PBE0 runs in our DFT code.", "thermal_terms": "Ideal gases at 1 bar, of rigid rotors with unscaled harmonic vibrations, each in one conformer. The entropy of modes under about 100 cm⁻¹ is damped by Grimme's formula. All the methods share these terms.", "rates": "Transition-state theory from the free reactants over each saddle, with Eckart's tunnelling. That is in series with their meeting, as hard spheres 5 Å across, and with the products' parting, by detailed balance with such a meeting (or for a single product, with its falling apart at kT/h). They're forward rates, in the limit of high pressure, with any complex in a steady state. An error of 10 kJ/mol changes one eightfold at 300 °C. The shared entropies' error can be tenfold too, and isn't in the spread."}, "known_errors": ["Against measurements on small molecules, ωB97M-V missed three of our five marks. Its reaction enthalpies are off by 7 kJ/mol on average (8%) in 27 cases with no transition metal, which passed, and by 20 (24%) in 14 with one, which missed. Its 16 rates of abstraction are off threefold on average, which passed. Its 12 other rates are off twentyfold, and their changes between like cases by 106%, which missed. The worst are its only two of transition metals: Ti(NMe2)4 with NH3 is ten million times too slow, for no known reason, and Fe(CO)4 with H2, which changes spin, 20,000 times too fast. Its 20 activation energies are off by 7 kJ/mol (42%), which missed. In that order CCSD(T), which lacks that Ti case, is off by 6%, 16%, elevenfold, eightfold and 21%. Four more cases have no calculated rate. Nearly all the rates are of silanes and germanes, and none is of Mo, W, Ru, Rh or Ir, nor of an exchange between centres, a silylation, an addition to an oxo or a transfer of O.", "In 47 random cases with a rate, most of them small, a separate search from other random starts gave one over ten times higher in 1 (2%), by 300,000 times, and over ten times lower in 2.", "DFT refines only the potential's lowest saddle for a stage, unless that fails. "], "molecules": {"Co(Me-amd)2": {"spin": "quartet", "other_spins_over_it_kJ_mol": {"doublet": {"ωB97M-V": 30.2, "PW6B95-D3(BJ)": 22.3, "PBE0-D3(BJ)": 30.6, "r²SCAN-D4": 2.8}}, "reacting_bonds": ["Co–N 2.03 Å, order 0.54; summed over that group's 2 donor atoms, 1.08"], "charges_e": ["Co +0.37"], "dipole_D": 0.03, "symmetry_number": 4}, "HCl": {"spin": "singlet", "reacting_bonds": ["H–Cl 1.28 Å, order 0.99"], "dipole_D": 1.26, "symmetry_number": 1}, "Co(Me-amd)Cl": {"spin": "quartet", "reacting_bonds": ["Co–Cl 2.15 Å, order 1.01"], "charges_e": ["Co +0.39"], "dipole_D": 6.4, "symmetry_number": 2}, "HMe-amd": {"spin": "singlet", "reacting_bonds": ["H–N 1.00 Å, order 0.97"], "dipole_D": 2.53, "symmetry_number": 1}}, "reaction_enthalpy_at_298_K_kJ_mol": {"ωB97M-V": -38.1, "PW6B95-D3(BJ)": -38.2, "PBE0-D3(BJ)": -38.6, "r²SCAN-D4": -38.7, "range": "0.6 kJ/mol, 2% of their mean size", "signs": "agree"}, "of_which_zero_point_kJ_mol": 14.9, "reaction_entropy_at_298_K_J_mol_K": 49.3, "ωB97M-V_reaction_free_energy_at_1_bar_kJ_mol": {"100 °C": -57.1, "200 °C": -62.6, "300 °C": -68.2, "400 °C": -73.7}, "paths": [{"whole_spin": "quartet", "tries": 248, "path": "The lowest that one search found. A lower one may exist.", "another_search": "Those tries were in two searches, and the other's path is 0.8 powers of ten slower at 300 °C in ωB97M-V.", "stages": [{"no_barrier": "On the potential the free reactants can fall together into the products' complex with no barrier. ωB97X-D3(BJ) single points at 21 places on that approach, from +5 to -187 kJ/mol over those molecules in their lowest spins, show none over 4 kJ/mol, though one between two of them wouldn't show, and that functional and basis tend to bind more than ωB97M-V does."}], "lowest_complexes_found": [{"what": "the products' complex", "enthalpy_over_the_free_reactants_at_298_K_kJ_mol": {"ωB97M-V": -159.7, "PW6B95-D3(BJ)": -157.6, "PBE0-D3(BJ)": -165.8, "r²SCAN-D4": -161.2, "range": "8.2 kJ/mol, 5% of their mean size", "signs": "agree"}, "entropy_at_298_K_J_mol_K": -135.2, "parting": ["Co–N 2.04 Å, order 0.49", "H–Cl 2.16 Å, order 0.18"], "forming": ["Co–Cl 2.25 Å, order 0.73", "H–N 1.02 Å, order 0.91"], "charge_on_the_first_reactants_atoms_e": 0.25, "spin_on_them": 2.92}, {"what": "the reactants' complex", "enthalpy_over_the_free_reactants_at_298_K_kJ_mol": {"ωB97M-V": -34.6, "PW6B95-D3(BJ)": -32.6, "PBE0-D3(BJ)": -43.3, "r²SCAN-D4": -45.9, "range": "13.3 kJ/mol, 34% of their mean size", "signs": "agree"}, "entropy_at_298_K_J_mol_K": -123.2, "parting": ["Co–N 2.04 Å, order 0.50; summed over that group's 2 donor atoms, 0.95", "H–Cl 1.37 Å, order 0.83"], "forming": ["Co–Cl 3.59 Å, order 0.04", "H–N 1.60 Å, order 0.12"], "charge_on_the_first_reactants_atoms_e": 0.16, "spin_on_them": 3.0}]}], "rates": {"no_saddle": "The methods enter only by the reaction's free energy, so their agreement says nothing of the rate's error.", "°C": [100, 200, 300, 400], "log10_rate_constant_cm3_per_molecule_and_s": {"hard spheres": [-9.4, -9.4, -9.3, -9.3]}, "ωB97M-V_log10_chance_per_collision": [0.0, 0.0, 0.0, 0.0], "ωB97M-V_limited_at_300_°C_by": "the reactants' meeting, so this is only a ceiling, and the need to line up can make the real rate far lower"}, "run_times": ["search over shapes, conformers and spins, with the learned potential OrbMol-v2 (31 atoms): 229 s on 16 vCPUs (AMD EPYC).", "ωB97X-D3(BJ) relaxations and vibrations, and single points in four functionals, in PySCF (31 atoms): 16,410 s on 16 vCPUs (AMD EPYC).", "search over shapes, conformers and spins, with the learned potential OrbMol-v2, 3 runs (2 to 17 atoms): 10 to 74 s each on 4 vCPUs (AMD EPYC, Intel Xeon).", "ωB97X-D3(BJ) relaxations and vibrations, and single points in four functionals, in PySCF (2 atoms): 8 s on 4 vCPUs (AMD EPYC).", "ωB97X-D3(BJ) relaxations and vibrations, and single points in four functionals, in PySCF, 2 runs (16 to 17 atoms): 518 to 3,818 s each on 8 vCPUs (Intel Xeon).", "search for a reaction's path, with the learned potential OrbMol-v2, 2 runs (33 atoms): 1,899 to 2,464 s each on 16 vCPUs (AMD EPYC).", "ωB97X-D3(BJ) saddle search and vibrations, and single points in four functionals, in PySCF (33 atoms): 33,289 s on 16 vCPUs (AMD EPYC).", "ωB97X-D3(BJ) relaxation of a complex, its vibrations, and single points in four functionals, in PySCF, 4 runs (33 atoms): 9,069 to 18,180 s each on 16 vCPUs (AMD EPYC, Intel Xeon).", "ωB97X-D3(BJ) single points along a path, in PySCF (33 atoms): 14,286 s on 16 vCPUs (AMD EPYC)."]}